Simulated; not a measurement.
{"series": "Core-level shifts of the host's atoms around a guest on a site of O next to N on a site of O in α-Al₂O₃", "what_changes": "the guest and the charge, and with them at times the shape or the kind of site", "about": "These values are gathered from the members' own records, and the series may have further members that aren't given here. A pair of members is compared in the methods that have both. The methods disagree on it if two put it in opposite orders, each by more than any stated margin, and it's otherwise too close to tell if one is within that margin. Signs are counted likewise. A percentage is null where the mean size is within the margin. Agreement between methods doesn't show that they're right.", "quantities": [{"quantity": "the Al 2p shift of the defect's own Al, or else of the one whose bonds it changes most, or if our count of bonds finds none, of the one within 5.5 Å that has the largest initial-state shift, against its own site in the perfect crystal (or, if it's on none, the mean of the sites), in eV", "methods_and_checks": ["Each is a ΔSCF shift in VASP, with a whole core hole, on r²SCAN's structure in a cell of 190 sites, and is positive for a higher binding energy. A small v is a vacancy. This method missed its lab check: r²SCAN's shifts of hosts' atoms were a mean 56% off those measured for the same bonds at surfaces, at interfaces and in films, mostly too large at charged defects and too small at neutral ones, and its shifts of guests were 89% off. That of Si–H in silicon had the wrong sign, and no metal's line was checked. In our tests on a few gas molecules, the frozen core of this PAW file for Al put two Al 2p shifts a mean 0.15 eV (12%) off all-electron ΔSCF's in PySCF."], "members": [{"member": "C_O–N_O(+3)", "note": "The Al is on or near a site of its own, 2.0 Å from the nearest part of the defect, and has 4 O at 1.74 to 1.96 Å, 1 N at 1.99 Å and 1 C at 2.22 Å.", "r²SCAN": 1.53, "HSE06": 1.55, "PBEsol": 1.5}, {"member": "C_O–N_O(-1)", "note": "The Al is on or near a site of its own, 1.8 Å from the nearest part of the defect, and has 4 O at 1.82 to 2.29 Å, 1 N at 1.83 Å and 1 C at 1.94 Å.", "r²SCAN": -1.84, "HSE06": -1.81, "PBEsol": -1.73}, {"member": "Cl_O–N_O(+2)", "note": "The Al is on or near a site of its own, 2.1 Å from the nearest part of the defect, and has 3 O at 1.73 to 1.77 Å, 1 N at 2.11 Å and 1 Cl at 2.14 Å.", "r²SCAN": 1.06, "HSE06": 1.1, "PBEsol": 1.0}, {"member": "Cl_O–N_O(0)", "note": "The Al is on or near a site of its own, 1.9 Å from the nearest part of the defect, and has 4 O at 1.78 to 2.10 Å, 1 N at 1.90 Å and 1 Cl at 2.28 Å.", "r²SCAN": -0.48, "HSE06": -0.47, "PBEsol": -0.46}, {"member": "F_O–N_O(0)", "note": "The Al is on or near a site of its own, 1.9 Å from the nearest part of the defect, and has 4 O at 1.80 to 2.00 Å, 1 N at 1.88 Å and 1 F at 2.26 Å. Another Al's initial-state shift in r²SCAN is the other way, +0.41 eV against this one's -0.37.", "r²SCAN": -0.44, "HSE06": -0.43, "PBEsol": -0.39}, {"member": "N_O–N_O(0)", "note": "The Al is on or near a site of its own, 1.8 Å from the nearest part of the defect, and has 4 O at 1.80 to 2.19 Å and 2 N at 1.82 to 1.95 Å.", "r²SCAN": -0.86, "HSE06": -0.85, "PBEsol": -0.81}], "agreement": {"margin": 0.1, "all methods": {"on_each_member's_sign": {"agree": 6, "disagree": 0}, "on_each_pair's_order": {"agree": 14, "disagree": 0, "too_close_to_tell": 1}}, "HSE06 against r²SCAN": {"on_each_member's_sign": {"agree": 6, "disagree": 0}, "on_each_pair's_order": {"agree": 14, "disagree": 0, "too_close_to_tell": 1}, "mean_difference": 0.02, "mean_absolute_difference_as_percent_of_the_mean_size": 1.9, "mean_absolute_difference_in_changes_between_members_as_percent_of_their_mean_size": 1.0}, "PBEsol against r²SCAN": {"on_each_member's_sign": {"agree": 6, "disagree": 0}, "on_each_pair's_order": {"agree": 14, "disagree": 0, "too_close_to_tell": 1}, "mean_difference": 0.0233, "mean_absolute_difference_as_percent_of_the_mean_size": 5.2, "mean_absolute_difference_in_changes_between_members_as_percent_of_their_mean_size": 4.9}}}]}